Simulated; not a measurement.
{"property": "nucleation of a metal on a surface: a small cluster, flat against heaped", "metal": "Au", "atoms": 5, "substrate": "Mo(110), with half a layer of O in threefold hollows (2×1)", "series": ["Au clusters on Mo(110), with half a layer of O in threefold hollows (2×1), by the number of atoms", "Clusters of 5 atoms on Mo(110), with half a layer of O in threefold hollows (2×1), by the metal", "Clusters of 5 Au atoms, by the substrate"], "slab": "The slab was cut from the bulk crystal, with 4 atomic layers. The lowest 2 are held at the bulk's places. Its cell has 72 atoms. The pattern of O is borrowed from W(110).", "method": "Plane-wave PAW DFT, with a dipole correction, a 3×3 k-mesh and 0.15 eV of Gaussian smearing, from which the energies are extrapolated to none. r²SCAN+rVV10 (cutoff 570 eV) chose the structures. RPBE (510 eV) and PBEsol (510 eV) relaxed those again wherever they give a value, with no wider search. All are on r²SCAN+rVV10's lattice. In the DFT code each final energy had a search for lower electronic states with collinear spins, which doesn't try every magnetic order. There is no spin–orbit, zero-point or thermal term, and no vibrations were calculated. The free atom is in each method's lowest state, which needn't be the real atom's.", "search": "The learned potentials PET-MAD-S v1.6.0 and PET-OMat-S v1.0.0 (with D3) and a third one relaxed 502 random, grown and altered starts, and any that split or came within 4.3 Å of its periodic image was dropped. r²SCAN+rVV10 at 450 eV on a 2×2 k-mesh shifted off Γ began to relax 12 of their low structures, and went on with 1, of which 1 had the full settings. A potential also chose some of the relaxations' steps, but every structure here ends on DFT's own forces (at most 0.06 eV/Å, or 0.08 in the other relaxed methods).", "definitions": "A cluster is heaped if an atom sits on top of others, or stands over 1.2 Å above one and clearly further from the slab, so an upright one counts. Any other is called flat, and can be tilted, puckered or even three-dimensional. Either may be a saddle. One under which a bond of the slab has parted counts apart, as reacted. Reactions, alloying and defects weren't searched for. But for their difference, the energies are of the lower of flat and heaped, and a positive binding is a gain.", "known_errors": "This method missed our own marks against measurements. In r²SCAN+rVV10, dimers' binding on metals had a median error of 47% (0.09 eV; always guessing the measured median gives 34%), too strong in 6 of 14, with the right sign in 10 of 11 changes over 0.1 eV. Lone atoms' binding, nearly all on metals, had a median error of 26% (0.53 eV; always guessing the measured median gives 15%), too strong in 21 of 26, with the right sign in 48 of 62 changes over 0.1 eV. Whether the flat cluster of six is the lower gave the observed wetting in 50 of 59 pairs, and wrongly said 'wets' in 9 and 'does not wet' in 0, while guessing that metals alone are wetted gets 50. No nitride, silica or passivated face was among these. A search of twice the effort from another seed, on 25 random pairs of this sort, ended over 0.1 eV lower for 8 of 129 structures and as much higher for 1 (by at most 1.2 eV, or 11% of that one's binding against free atoms). It found 6 forms that the first hadn't, and missed 3. With a denser mesh (and a metal one layer thicker) or a wider sheet, the binding per atom of 12 clusters of four against free atoms moved by at most 0.09 eV (2%). Heaped less flat moved by at most 0.11 eV (10% of its mean size), but for one case whose new search missed the lowest heap, by 2.0 eV.", "doubts": ["Some of these results are doubtful; see the notes after them."], "energies_eV": {"binding per atom, against lone adatoms": {"r²SCAN+rVV10": -0.04, "RPBE": 0.02, "PBEsol": 0.0}, "binding of the last atom, against a lone adatom": {"r²SCAN+rVV10": -0.27, "RPBE": -0.1, "PBEsol": -0.19}, "energy per atom over the bulk metal": {"r²SCAN+rVV10": 0.53, "RPBE": 0.22, "PBEsol": 0.49}, "binding per atom, against free atoms": {"r²SCAN+rVV10": 3.29, "RPBE": 2.24, "PBEsol": 3.25}, "binding against two clusters, of 3 and 2 atoms": {"r²SCAN+rVV10": -0.95, "RPBE": -0.33, "PBEsol": -0.83}}, "agreement_on_the_sign": {"binding per atom, against lone adatoms": "too close to tell, as a value is within 0.04 eV of zero"}, "forms_not_found": {"flat": "The potentials' search gave no flat structure, so DFT tried none."}, "structures_in_r²SCAN+rVV10": {"surface_cell_ang": [[10.89, 0.0], [-3.63, 10.27]], "heaped": {"shape": "planar", "raised_atoms": 2, "distances_between_neighbours_ang": [2.64, 2.65, 2.67, 2.67, 2.76, 2.85, 2.86], "each_atom's_nearest_in_the_slab_ang": ["O 4.23", "Mo 2.72, Mo 2.74, Mo 2.78, O 3.01, O 3.03", "Mo 2.71, Mo 2.76, Mo 2.83, O 2.94", "Mo 2.73, Mo 2.76, Mo 2.78, O 3.00, O 3.03", "O 4.26"], "heights_over_the_clean_slab's_highest_atom_but_H_ang": [3.33, 1.06, 1.06, 1.12, 3.3], "largest_move_of_a_slab_atom_but_H_ang": 0.12, "bader_charge_e": -1.01, "atoms'_Hirshfeld_moments_muB": [0.0, 0.0, 0.0, 0.0, 0.0], "moment_of_the_cell_muB": 0.0, "work_function_eV": 5.07, "binding_within_the_cluster_lifted_off_and_frozen_eV": 9.0, "binding_of_that_frozen_cluster_to_the_slab_eV": 7.47, "distance_to_its_periodic_image_ang": 5.2, "atoms_from_its_middle_ang": ["Au 0.36 -1.33 1.36", "Au 0.06 0.01 -0.91", "Au -0.94 2.69 -0.91", "Au 1.02 -2.67 -0.86", "Au -0.49 1.30 1.32"], "nearest_slab_atoms_ang": ["Mo -0.42 4.15 -3.13", "Mo 0.49 1.58 -3.09", "Mo 2.32 -3.61 -3.07", "Mo 1.39 -1.03 -3.07", "Mo -0.32 -3.71 -3.04", "Mo -2.16 1.43 -3.06", "Mo -1.26 -1.13 -3.07", "O -3.67 2.35 -1.97", "O 3.80 -2.75 -1.96", "O -2.74 -0.22 -1.98", "O -1.80 -2.78 -1.97", "O 2.91 -0.17 -1.95", "O 2.00 2.41 -1.96", "O 1.06 4.97 -1.97", "Mo -3.02 4.00 -3.03"]}}, "lone_adatom": {"binding_against_the_free_atom_eV": {"r²SCAN+rVV10": 3.33, "RPBE": 2.22, "PBEsol": 3.24}, "in_r²SCAN+rVV10": {"each_atom's_nearest_in_the_slab_ang": ["Mo 2.72, Mo 2.74, Mo 2.74, O 2.98, O 3.01"], "heights_over_the_clean_slab's_highest_atom_but_H_ang": [1.03], "largest_move_of_a_slab_atom_but_H_ang": 0.09, "bader_charge_e": -0.33, "atoms'_Hirshfeld_moments_muB": [0.0], "moment_of_the_cell_muB": 0.0, "work_function_eV": 4.91}}, "free_atom's_unpaired_electrons": {"r²SCAN+rVV10": 1.0, "RPBE": 1.0, "PBEsol": 1.0}, "bulk_metal_cohesive_energy_eV": {"r²SCAN+rVV10": 3.82, "RPBE": 2.46, "PBEsol": 3.73}, "clean_slab_in_r²SCAN+rVV10": {"work_function_eV": 5.16}, "other_runs": "Those of the lone adatom, the clean slab and the other references are in this pair's record of two atoms, and each smaller cluster's in its own.", "notes_on_the_results": {"doubts": ["With 4 and 5 Au a learned potential gave a lower structure that came too near its periodic image, such as an endless chain, so a larger cell may hold a lower and longer shape."]}, "run_times": ["relaxations with a learned potential, and not DFT, 4 runs (77 atoms): 1 to 23 s each on one shared H100.", "search for a cluster's structures on the learned potential PET-MAD-S v1.6.0 (77 atoms): 632 s on 8 vCPUs (AMD EPYC).", "search for a cluster's structures on the learned potential PET-OMat-S v1.0.0 (77 atoms): 1,114 s on 8 vCPUs (AMD EPYC).", "r²SCAN+rVV10 points of a first look at a cluster, in the DFT code, 6 runs (77 atoms): 10 to 12 s each on one H100.", "r²SCAN+rVV10 points of a first look at a cluster (first steps chosen on PET-OMat-S v1.0.0, corrected to them), in the DFT code, 3 runs (77 atoms): 18 s each on one H100.", "r²SCAN+rVV10 points of a first look at a cluster (first steps chosen on PET-MAD-S v1.6.0, corrected to them), in the DFT code, 3 runs (77 atoms): 19 to 38 s each on one H100.", "r²SCAN+rVV10 points that relax a cluster (first steps chosen on PET-MAD-S v1.6.0, corrected to them), in the DFT code (77 atoms): 29 s on one H100.", "r²SCAN+rVV10 points that relax a cluster, with the search for lower states (first steps chosen on PET-MAD-S v1.6.0, corrected to them), in the DFT code (77 atoms): 54 s on one H100.", "RPBE points that relax a cluster, with the search for lower states (first steps chosen on PET-MAD-S v1.6.0, corrected to them), in the DFT code (77 atoms): 49 s on one H100.", "PBEsol points that relax a cluster, with the search for lower states (first steps chosen on PET-MAD-S v1.6.0, corrected to them), in the DFT code (77 atoms): 37 s on one H100.", "r²SCAN+rVV10 single points of a cluster lifted off its slab, with the search for lower states, in the DFT code (5 atoms): 12 s on one H100."]}